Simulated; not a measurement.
{"material": "P-6m2 MoC(10-10) on P4₂/mnm ZnSb₂O₆(100)", "family": "metals on semiconductors and insulators", "design": {"substrate": "ZnSb2O6", "film": "MoC", "fit": 1}, "method": "One abrupt interface between two stoichiometric slabs in vacuum, at 0 K, with the film strained to the substrate. Indices are on the axes of each space group's standard setting. Each crystal was relaxed beforehand in r²SCAN+rVV10 in VASP. The learned potential PET-MAD ranked its faces and endings, and with D3 chose the arrangement, and but for magnetic metals and some other magnets set the film's thinning and inner displacements and each slab's far face, which DFT holds as they are. r²SCAN+rVV10 in our DFT code (PAW, 480 eV, dipole correction) relaxed up to 6 Å on each side of the interface, and the same atoms of each slab alone, for up to three pairs of endings. The values are those of the pair with the highest work of separation less the cost of its two cuts, which is the potential's less what the bare slabs gain in DFT. Band edges are those of the unstrained bulk crystals in HSE06, plus any spin–orbit shift from r²SCAN in VASP, lined up by the atoms' potentials in each slab's middle, and followed to the interface along any field there.", "check_against_measurements": {"summary": "The barriers were compared with published measurements on 249 pairs, whatever face was measured and with a pair's two barriers related by its measured gap, and were 0.45 eV off for electrons and 0.53 for holes (root mean square), with the largest misses on wide gaps. Their differences between two substrates under one metal beat predicting none, though for electrons only narrowly without the gaps of over 5 eV, but those between two metals on one substrate didn't: they were 0.44 eV off against 0.38, though 70% of those measured at 0.2 eV or more had the right sign. The works were compared with those of 62 pairs, mostly from liquid drops on ceramics or glass and then raised by 28% (the median by which the solid metals' calculated surface energies exceed their liquids' measured surface tensions), and were 0.76 J/m² too high on average, most of all on nitrides, SiC and diamond, and their differences were worse than predicting none (1.04 against 0.54 J/m²). The dipole is unchecked. Where two metals' barriers were calculated to differ by 0.65 eV or more, the measured difference was typically a third of that, so a ranking of metals is the calculation's, and may not hold in real contacts. The 25 electron barriers that were calculated at 0.6 eV or less, with 1.5 eV or more for holes, were 0.5 eV too low on average. About a fifth of the library was added after this comparison: most of its magnets, ordered alloys and semimetals, every crystal of over 24 atoms, and those with Pr, Nd or a noble gas. Eleven electron barriers with those metals, seven of them Cr's, were then 0.77 eV off, or 0.43 without Cr on BN, which was 2.2 eV too low. Three more were stopped unfinished.", "properties": {"electron barrier": {"bar": "missed, with an error in a change of substrate of 0.63 eV, against a bar of 0.40 and 1.31 for predicting no change", "least_change_taken_as_resolved": "0.65 eV"}, "hole barrier": {"bar": "missed, with an error in a change of substrate of 0.80 eV, against a bar of 0.40 and 1.71 for predicting no change", "least_change_taken_as_resolved": "0.8 eV"}}, "failed": {"a barrier's change between two metals on one substrate": "an error of 0.44 eV, against a bar of 0.40 and 0.38 for predicting no change", "work of separation": "an error in a change of 1.04 J/m², against a bar of 0.45 and 0.54 for predicting no change"}}, "known_limit": "Against measurements of liquid metals on crystals with a gap, this method's works of separation did worse than predicting no change. They are those of ideal, clean faces, and can be many times the measured ones, above all on diamond, SiC and nitrides.", "warnings": ["Nothing tests how far the two crystals would react in time, or whether this interface could be grown. Other faces, endings or oxygen contents can give very different values."], "caution": "Some of these results are doubtful; see the notes after them.", "substrate": {"formula": "ZnSb2O6", "space_group": "P4_2/mnm", "lattice_lengths_A": [4.668, 4.668, 9.299], "face": "(100)", "cells_in_the_ending": 1, "outer_planes_before_relaxing": "O₃, ZnSb₂ at 0.9 Å, O₃ at 1.8 Å, O₃ at 2.3 Å", "on_the_relaxed_bare_face": "each element's outermost atom lies at a depth of 0.0 Å for O, 0.8 Å for Zn and 1.1 Å for Sb", "hse06_gap_eV": 2.81, "r2scan_rvv10_gap_without_spin_orbit_coupling_eV": 1.65, "spin_orbit_coupling_included": true, "bare_ionisation_energy_eV": 9.42, "bare_electron_affinity_eV": 6.6}, "film": {"formula": "MoC", "space_group": "P-6m2", "lattice_lengths_A": [2.909, 2.909, 2.82], "face": "(10-10)", "cells_in_the_ending": 1, "outer_planes_before_relaxing": "C, Mo at 0.8 Å, C at 2.5 Å", "on_the_relaxed_bare_face": "each element's outermost atom lies at a depth of 0.0 Å for C and 0.5 Å for Mo", "note": "The lattice lengths are the unstrained crystal's, and the bare levels the strained film's.", "bare_work_function_eV": 5.24}, "fit": "10 cells of MoC(10-10) on 2 of ZnSb₂O₆(100), with [1-21-9] along [001], in 86.8 Å² and 244 atoms; the film is strained by +4.3% and +1.4% in the plane and −1.7% along its normal", "values": {"electron_barrier_eV": -0.27, "hole_barrier_eV": 3.08, "work_of_separation_J_per_m2": 2.14, "shortest_distance_across_A": 1.28, "interface_dipole_eV": -1.09}, "standard_errors": {"electron_barrier_eV": 0.27, "hole_barrier_eV": 0.27, "interface_dipole_eV": 0.27}, "definitions": {"electron_barrier_eV": "The substrate's conduction edge less the Fermi level.", "hole_barrier_eV": "The Fermi level less the substrate's valence edge.", "work_of_separation_J_per_m2": "The energy to part the interface into two relaxed slabs, with the film still strained.", "shortest_distance_across_A": "The shortest distance between an atom of the substrate and one of the film.", "interface_dipole_eV": "How far joining raises the film's levels against the substrate's, from where a common vacuum level puts them.", "standard_errors": "Rough allowances for tied endings, a field in a slab, charge in r²SCAN's bands or a semimetal's gap on the k-mesh. They aren't statistical, and leave out the method's own error."}, "search": ["the learned potential PET-MAD, with D3's dispersion, relaxed 32 placings, and has a work of separation of 2.17 J/m² for this one", "ZnSb₂O₆ ends, before relaxing and in one cell of its face, in O₃, ZnSb₂ at 0.9 Å, O₃ at 1.8 Å, O₃ at 2.3 Å", "MoC ends, before relaxing and in one cell of its face, in C, Mo at 0.8 Å, C at 2.5 Å"], "other_endings": [], "bonding": "shortest distance across 1.28 Å (C–O, the film's atom first); contacts within 1.17 times their covalent radii and 0.7 Å of both atoms' shortest: C–O 5.8 per nm² at 1.28–1.39 Å, Mo–O 1.2 per nm² at 2.20 Å, C–Sb 2.3 per nm² at 2.25–2.28 Å, Mo–Sb 2.3 per nm² at 3.05–3.13 Å", "structure": {"cell_A": [[0.0, 9.299, 0.0], [-9.335, 0.0, 0.0], [0.0, 0.0, 44.8]], "symbols": "O O O Zn Sb Sb O O O O O O Zn Sb Sb O O O O O O Zn Sb Sb O O O O O O Zn Sb Sb O O O O O O Zn Sb Sb O O O O O O Zn Sb Sb O O O O O O Zn Sb Sb O O O O O O Zn Sb Sb O O O O O O Zn Sb Sb O O O O O O Zn Sb Sb O O O O O O Zn Sb Sb O O O O O O Zn Sb Sb O O O O O O Zn Sb Sb O O O O O O Zn Sb Sb O O O O O O Zn Sb Sb O O O O O O Zn Sb Sb O O O Mo C Mo C Mo C Mo C Mo C Mo C Mo C Mo C Mo C Mo C Mo C Mo C Mo C Mo C Mo C Mo C Mo C Mo C Mo C Mo C Mo C Mo C Mo C Mo C Mo C Mo C Mo C Mo C Mo C Mo C Mo C Mo C Mo C Mo C Mo C Mo C Mo C Mo C Mo C Mo C Mo C Mo C Mo C Mo C Mo C Mo C Mo C Mo C Mo C Mo C", "substrate_atoms": 144, "positions_from_the_learned_potential_A": [[-1.72, 6.35, 7.27], [-1.72, 2.95, 7.26], [-1.56, 0.0, 7.43], [-2.1, 4.65, 8.1], [-2.28, 1.57, 8.41], [-2.28, 7.73, 8.41], [-3.38, 9.3, 9.13], [-3.43, 3.0, 9.21], [-3.43, 6.3, 9.21], [-1.0, 7.72, 9.88], [-1.0, 1.58, 9.88], [-0.96, 4.65, 9.83], [-4.64, 0.0, 10.77], [-4.68, 6.2, 10.71], [-4.68, 3.1, 10.71], [-3.78, 4.65, 11.58], [-3.72, 1.61, 11.64], [-3.72, 7.69, 11.63], [-1.4, 6.25, 12.15], [-1.4, 3.05, 12.15], [-1.44, 0.0, 12.19], [-2.33, 4.65, 13.06], [-2.33, 1.56, 13.06], [-2.33, 7.74, 13.06], [-3.22, 0.0, 13.95], [-3.26, 3.04, 13.99], [-3.26, 6.26, 13.99], [-0.93, 7.69, 14.47], [-0.93, 1.61, 14.47], [-0.88, 4.65, 14.51], [-4.67, 0.0, 15.4], [-4.67, 6.21, 15.4], [-4.67, 3.09, 15.4], [-3.78, 4.65, 16.28], [-3.74, 1.61, 16.33], [-3.74, 7.69, 16.33], [-1.4, 6.26, 16.8], [-1.4, 3.04, 16.8], [-1.45, 0.0, 16.85], [-2.33, 4.65, 17.73], [-2.33, 1.56, 17.73], [-2.33, 7.74, 17.73], [-3.22, 0.0, 18.62], [-3.26, 3.04, 18.66], [-3.26, 6.26, 18.66], [-0.93, 7.69, 19.14], [-0.93, 1.61, 19.14], [-0.88, 4.65, 19.18], [-4.67, 0.0, 20.07], [-4.67, 6.21, 20.07], [-4.67, 3.09, 20.07], [-3.79, 4.65, 20.98], [-3.75, 1.59, 20.96], [-3.76, 7.69, 21.03], [-1.39, 6.27, 21.51], [-1.4, 3.06, 21.5], [-1.42, 0.02, 21.54], [-2.33, 4.65, 22.41], [-2.39, 1.58, 22.35], [-2.33, 7.77, 22.37], [-3.27, 0.01, 23.21], [-3.38, 3.01, 23.29], [-3.17, 6.3, 23.42], [-0.98, 7.74, 23.89], [-1.09, 1.6, 23.84], [-0.81, 4.73, 23.83], [-4.78, 9.28, 24.5], [-4.5, 6.18, 24.83], [-4.68, 3.12, 24.82], [-3.41, 4.48, 25.5], [-3.33, 1.8, 25.8], [-3.46, 8.48, 25.73], [-6.39, 6.35, 7.27], [-6.39, 2.95, 7.26], [-6.22, 0.0, 7.43], [-6.76, 4.65, 8.1], [-6.95, 1.57, 8.41], [-6.95, 7.73, 8.41], [-8.05, 9.3, 9.13], [-8.09, 3.0, 9.21], [-8.09, 6.3, 9.21], [-5.67, 7.72, 9.88], [-5.67, 1.58, 9.88], [-5.62, 4.65, 9.83], [-9.3, 0.0, 10.77], [-0.02, 6.2, 10.71], [-0.02, 3.1, 10.71], [-8.45, 4.65, 11.58], [-8.39, 1.61, 11.64], [-8.39, 7.69, 11.63], [-6.06, 6.25, 12.15], [-6.06, 3.05, 12.15], [-6.11, 0.0, 12.19], [-7.0, 4.65, 13.06], [-7.0, 1.56, 13.06], [-7.0, 7.74, 13.06], [-7.89, 0.0, 13.95], [-7.93, 3.04, 13.99], [-7.93, 6.26, 13.99], [-5.6, 7.69, 14.47], [-5.6, 1.61, 14.47], [-5.55, 4.65, 14.51], [0.0, 0.0, 15.4], [0.0, 6.21, 15.4], [0.0, 3.09, 15.4], [-8.45, 4.65, 16.28], [-8.41, 1.61, 16.33], [-8.41, 7.69, 16.33], [-6.07, 6.26, 16.8], [-6.07, 3.04, 16.8], [-6.12, 0.0, 16.85], [-7.0, 4.65, 17.73], [-7.0, 1.56, 17.73], [-7.0, 7.74, 17.73], [-7.89, 0.0, 18.62], [-7.93, 3.04, 18.66], [-7.93, 6.26, 18.66], [-5.6, 7.69, 19.14], [-5.6, 1.61, 19.14], [-5.55, 4.65, 19.18], [0.0, 0.0, 20.07], [0.0, 6.21, 20.07], [0.0, 3.09, 20.07], [-8.46, 4.65, 20.99], [-8.41, 1.6, 21.02], [-8.4, 7.69, 21.03], [-6.05, 6.22, 21.52], [-6.04, 3.04, 21.58], [-6.06, 0.01, 21.61], [-7.04, 4.62, 22.46], [-7.03, 1.56, 22.43], [-6.96, 7.71, 22.4], [-7.85, 9.26, 23.33], [-8.0, 2.97, 23.41], [-7.92, 6.27, 23.37], [-5.56, 7.62, 23.89], [-5.69, 1.59, 24.0], [-5.53, 4.72, 23.97], [-0.11, 0.03, 24.45], [-9.29, 6.26, 24.79], [-0.16, 3.1, 24.79], [-7.89, 4.37, 25.63], [-8.57, 1.33, 25.69], [-7.51, 7.62, 25.83], [-4.46, 1.42, 37.53], [-3.53, 8.85, 36.91], [-3.06, 0.96, 35.16], [-2.13, 8.39, 34.34], [-4.46, 1.42, 32.68], [-3.52, 8.85, 31.86], [-3.05, 0.97, 30.21], [-2.15, 8.4, 29.45], [-1.63, 0.44, 27.79], [-3.52, 8.77, 27.03], [-7.26, 2.35, 37.53], [-6.33, 0.48, 36.91], [-5.86, 1.89, 35.16], [-4.93, 0.02, 34.34], [-7.26, 2.35, 32.68], [-6.32, 0.49, 31.86], [-5.86, 1.89, 30.22], [-4.89, 0.05, 29.46], [-4.43, 1.4, 27.76], [-6.29, 0.45, 27.25], [-0.72, 3.28, 37.53], [-9.13, 1.41, 36.91], [-8.66, 2.82, 35.16], [-7.73, 0.95, 34.34], [-0.73, 3.28, 32.68], [-9.13, 1.42, 31.86], [-8.66, 2.81, 30.19], [-7.74, 0.95, 29.43], [-7.21, 2.31, 27.76], [-9.03, 1.39, 27.0], [-5.39, 7.93, 37.53], [-4.46, 6.06, 36.91], [-3.99, 7.46, 35.16], [-3.06, 5.6, 34.34], [-5.39, 7.93, 32.68], [-4.46, 6.07, 31.86], [-4.0, 7.46, 30.23], [-3.08, 5.58, 29.41], [-2.58, 6.98, 27.81], [-4.55, 6.19, 27.04], [-8.19, 8.86, 37.53], [-7.26, 6.99, 36.91], [-6.79, 8.39, 35.16], [-5.86, 6.53, 34.34], [-8.19, 8.86, 32.68], [-7.26, 7.0, 31.86], [-6.79, 8.4, 30.23], [-5.89, 6.49, 29.41], [-5.42, 7.97, 27.85], [-7.3, 7.05, 26.99], [-1.66, 0.49, 37.53], [-0.73, 7.92, 36.91], [-0.26, 0.03, 35.16], [-8.66, 7.46, 34.34], [-1.66, 0.49, 32.68], [-0.72, 7.92, 31.86], [-0.26, 0.02, 30.22], [-8.65, 7.45, 29.45], [-8.17, 8.83, 27.8], [-0.75, 7.96, 27.27], [-3.53, 4.21, 37.53], [-2.59, 2.34, 36.91], [-2.13, 3.75, 35.16], [-1.19, 1.88, 34.34], [-3.53, 4.21, 32.68], [-2.59, 2.35, 31.86], [-2.13, 3.74, 30.18], [-1.18, 1.9, 29.35], [-0.74, 3.28, 27.65], [-2.68, 2.25, 26.92], [-6.33, 5.14, 37.53], [-5.39, 3.27, 36.91], [-4.93, 4.68, 35.16], [-3.99, 2.81, 34.34], [-6.33, 5.14, 32.68], [-5.39, 3.28, 31.86], [-4.93, 4.67, 30.19], [-3.98, 2.85, 29.36], [-3.54, 4.27, 27.64], [-5.42, 3.24, 26.93], [-9.13, 6.07, 37.53], [-8.19, 4.2, 36.91], [-7.73, 5.61, 35.16], [-6.79, 3.74, 34.34], [-9.13, 6.07, 32.68], [-8.19, 4.21, 31.86], [-7.73, 5.59, 30.21], [-6.79, 3.72, 29.37], [-6.34, 5.15, 27.73], [-8.16, 4.25, 26.97], [-2.59, 7.0, 37.53], [-1.66, 5.13, 36.91], [-1.19, 6.54, 35.16], [-0.26, 4.67, 34.34], [-2.59, 7.0, 32.68], [-1.66, 5.14, 31.86], [-1.2, 6.53, 30.22], [-0.25, 4.63, 29.4], [-9.18, 6.08, 27.79], [-1.64, 5.15, 27.25]], "relaxed_positions_A": [[-1.72, 6.35, 7.27], [-1.72, 2.95, 7.26], [-1.56, 0.0, 7.43], [-2.1, 4.65, 8.1], [-2.28, 1.57, 8.41], [-2.28, 7.73, 8.41], [-3.38, 9.3, 9.13], [-3.43, 3.0, 9.21], [-3.43, 6.3, 9.21], [-1.0, 7.72, 9.88], [-1.0, 1.58, 9.88], [-0.96, 4.65, 9.83], [-4.64, 0.0, 10.77], [-4.68, 6.2, 10.71], [-4.68, 3.1, 10.71], [-3.78, 4.65, 11.58], [-3.72, 1.61, 11.64], [-3.72, 7.69, 11.63], [-1.4, 6.25, 12.15], [-1.4, 3.05, 12.15], [-1.44, 0.0, 12.19], [-2.33, 4.65, 13.06], [-2.33, 1.56, 13.06], [-2.33, 7.74, 13.06], [-3.22, 0.0, 13.95], [-3.26, 3.04, 13.99], [-3.26, 6.26, 13.99], [-0.93, 7.69, 14.47], [-0.93, 1.61, 14.47], [-0.88, 4.65, 14.51], [-4.67, 0.0, 15.4], [-4.67, 6.21, 15.4], [-4.67, 3.09, 15.4], [-3.78, 4.65, 16.28], [-3.74, 1.61, 16.33], [-3.74, 7.69, 16.33], [-1.4, 6.26, 16.8], [-1.4, 3.04, 16.8], [-1.45, 0.0, 16.85], [-2.33, 4.65, 17.73], [-2.33, 1.56, 17.73], [-2.33, 7.74, 17.73], [-3.22, 0.0, 18.62], [-3.26, 3.04, 18.66], [-3.26, 6.26, 18.66], [-0.93, 7.69, 19.14], [-0.93, 1.61, 19.14], [-0.88, 4.65, 19.18], [-4.67, 0.0, 20.07], [-4.67, 6.21, 20.07], [-4.67, 3.09, 20.07], [-3.79, 4.65, 20.97], [-3.74, 1.6, 20.95], [-3.75, 7.69, 20.98], [-1.41, 6.27, 21.46], [-1.4, 3.05, 21.49], [-1.47, 0.01, 21.47], [-2.34, 4.65, 22.41], [-2.37, 1.56, 22.35], [-2.35, 7.76, 22.35], [-3.28, 0.02, 23.2], [-3.33, 3.0, 23.29], [-3.17, 6.29, 23.39], [-0.95, 7.73, 23.78], [-1.0, 1.53, 23.78], [-0.76, 4.72, 23.73], [-4.82, 9.29, 24.54], [-4.51, 6.2, 24.84], [-4.61, 3.13, 24.86], [-3.36, 4.54, 25.49], [-3.08, 1.92, 25.79], [-3.43, 8.6, 25.75], [-6.39, 6.35, 7.27], [-6.39, 2.95, 7.26], [-6.22, 0.0, 7.43], [-6.76, 4.65, 8.1], [-6.95, 1.57, 8.41], [-6.95, 7.73, 8.41], [-8.05, 9.3, 9.13], [-8.09, 3.0, 9.21], [-8.09, 6.3, 9.21], [-5.67, 7.72, 9.88], [-5.67, 1.58, 9.88], [-5.62, 4.65, 9.83], [-9.3, 0.0, 10.77], [-0.02, 6.2, 10.71], [-0.02, 3.1, 10.71], [-8.45, 4.65, 11.58], [-8.39, 1.61, 11.64], [-8.39, 7.69, 11.63], [-6.06, 6.25, 12.15], [-6.06, 3.05, 12.15], [-6.11, 0.0, 12.19], [-7.0, 4.65, 13.06], [-7.0, 1.56, 13.06], [-7.0, 7.74, 13.06], [-7.89, 0.0, 13.95], [-7.93, 3.04, 13.99], [-7.93, 6.26, 13.99], [-5.6, 7.69, 14.47], [-5.6, 1.61, 14.47], [-5.55, 4.65, 14.51], [0.0, 0.0, 15.4], [0.0, 6.21, 15.4], [0.0, 3.09, 15.4], [-8.45, 4.65, 16.28], [-8.41, 1.61, 16.33], [-8.41, 7.69, 16.33], [-6.07, 6.26, 16.8], [-6.07, 3.04, 16.8], [-6.12, 0.0, 16.85], [-7.0, 4.65, 17.73], [-7.0, 1.56, 17.73], [-7.0, 7.74, 17.73], [-7.89, 0.0, 18.62], [-7.93, 3.04, 18.66], [-7.93, 6.26, 18.66], [-5.6, 7.69, 19.14], [-5.6, 1.61, 19.14], [-5.55, 4.65, 19.18], [0.0, 0.0, 20.07], [0.0, 6.21, 20.07], [0.0, 3.09, 20.07], [-8.45, 4.64, 20.96], [-8.41, 1.61, 21.03], [-8.39, 7.7, 21.0], [-6.06, 6.24, 21.46], [-6.04, 3.03, 21.55], [-6.1, 0.04, 21.56], [-6.96, 4.63, 22.43], [-7.04, 1.56, 22.47], [-6.96, 7.74, 22.39], [-7.86, 9.26, 23.36], [-7.96, 3.01, 23.42], [-7.86, 6.25, 23.27], [-5.48, 7.66, 23.73], [-5.65, 1.63, 23.99], [-5.49, 4.7, 23.97], [-0.27, -0.07, 24.75], [-9.25, 6.25, 24.69], [-0.15, 3.07, 24.73], [-7.66, 4.39, 25.83], [-8.58, 1.27, 25.78], [-6.93, 7.19, 25.8], [-4.36, 1.5, 37.58], [-3.42, 8.94, 36.95], [-2.96, 1.04, 35.21], [-2.02, 8.47, 34.38], [-4.36, 1.5, 32.72], [-3.42, 8.94, 31.9], [-2.96, 1.04, 30.24], [-2.02, 8.48, 29.43], [-1.54, 0.52, 27.79], [-3.44, 8.87, 27.06], [-7.16, 2.43, 37.58], [-6.23, 0.57, 36.95], [-5.76, 1.97, 35.21], [-4.82, 0.1, 34.38], [-7.16, 2.43, 32.72], [-6.22, 0.57, 31.9], [-5.75, 1.97, 30.25], [-4.82, 0.11, 29.44], [-4.37, 1.46, 27.79], [-6.2, 0.51, 27.16], [-0.62, 3.36, 37.58], [-9.03, 1.5, 36.95], [-8.56, 2.9, 35.21], [-7.63, 1.03, 34.38], [-0.62, 3.36, 32.72], [-9.02, 1.5, 31.9], [-8.56, 2.89, 30.23], [-7.62, 1.04, 29.44], [-7.12, 2.38, 27.79], [-8.96, 1.48, 27.1], [-5.29, 8.01, 37.58], [-4.36, 6.15, 36.95], [-3.89, 7.55, 35.21], [-2.96, 5.68, 34.38], [-5.29, 8.01, 32.72], [-4.36, 6.15, 31.9], [-3.89, 7.54, 30.25], [-2.96, 5.68, 29.4], [-2.46, 7.08, 27.78], [-4.43, 6.23, 27.11], [-8.09, 8.94, 37.58], [-7.16, 7.08, 36.95], [-6.69, 8.48, 35.21], [-5.76, 6.61, 34.38], [-8.09, 8.94, 32.72], [-7.16, 7.08, 31.9], [-6.69, 8.47, 30.26], [-5.77, 6.58, 29.43], [-5.33, 8.04, 27.84], [-7.18, 7.06, 27.05], [-1.56, 0.57, 37.58], [-0.62, 8.01, 36.95], [-0.16, 0.11, 35.21], [-8.56, 7.54, 34.38], [-1.56, 0.57, 32.72], [-0.62, 8.01, 31.9], [-0.16, 0.1, 30.25], [-8.56, 7.55, 29.43], [-8.07, 8.94, 27.81], [-0.62, 8.11, 27.1], [-3.42, 4.29, 37.58], [-2.49, 2.43, 36.95], [-2.02, 3.83, 35.21], [-1.09, 1.96, 34.38], [-3.42, 4.29, 32.72], [-2.49, 2.43, 31.9], [-2.03, 3.82, 30.22], [-1.09, 1.98, 29.39], [-0.64, 3.39, 27.72], [-2.57, 2.34, 26.99], [-6.22, 5.22, 37.58], [-5.29, 3.36, 36.95], [-4.82, 4.76, 35.21], [-3.89, 2.89, 34.38], [-6.23, 5.22, 32.72], [-5.29, 3.36, 31.9], [-4.82, 4.75, 30.22], [-3.88, 2.91, 29.39], [-3.41, 4.33, 27.67], [-5.3, 3.29, 26.99], [-9.02, 6.15, 37.58], [-8.09, 4.29, 36.95], [-7.62, 5.69, 35.21], [-6.69, 3.82, 34.38], [-9.03, 6.15, 32.72], [-8.09, 4.29, 31.9], [-7.62, 5.68, 30.24], [-6.68, 3.81, 29.42], [-6.24, 5.19, 27.77], [-8.06, 4.3, 27.09], [-2.49, 7.08, 37.58], [-1.56, 5.22, 36.95], [-1.09, 6.62, 35.21], [-0.16, 4.75, 34.38], [-2.49, 7.08, 32.72], [-1.56, 5.22, 31.9], [-1.09, 6.61, 30.25], [-0.15, 4.74, 29.43], [-9.08, 6.16, 27.82], [-1.49, 5.25, 27.2]], "largest_force_eV_per_A": 0.15}, "notes_on_the_results": {"warnings": ["The Fermi level has reached r²SCAN's own conduction band, whose carriers hold it back, so the barriers are less sure. The edges are read just behind the relaxed atoms.", "A negative barrier's size isn't reliable, since the edges were corrected after the charge had settled, and the k-mesh misses the band's extremum. It means that there is little or no barrier, and that the other is about the gap.", "The joined cell has rearranged, moving an atom of O in ZnSb₂O₆ by 1.6 Å, and another search could end elsewhere.", "The crystals have begun to react or mix, and the values include that. These atoms have lost at least half of their shortest bonds to their own crystal, and are bonded to the other: 2 O of ZnSb₂O₆ (from Zn to C) and 2 O of ZnSb₂O₆ (from Sb to C)."]}, "run_times": ["structure search with the learned potential PET-MAD and D3 (244 atoms): 662 s on 16 vCPUs (AMD EPYC).", "r²SCAN+rVV10 potentials and edges of a bulk crystal in our DFT code (18 atoms): 7 s on 16 vCPUs (AMD EPYC).", "HSE06 band edges of a bulk crystal in our DFT code (18 atoms): 8 s on 16 vCPUs (AMD EPYC).", "r²SCAN+rVV10 relaxation of a slab in our DFT code, 3 runs (100 to 244 atoms): 145 to 3,399 s each on 16 vCPUs (AMD EPYC, Intel Xeon).", "r²SCAN+rVV10 single point of a slab in our DFT code (244 atoms): 342 s on 60 vCPUs (AMD EPYC).", "r²SCAN+rVV10 single point of a slab in our DFT code, 2 runs (100 to 144 atoms): 81 to 181 s each on 16 vCPUs (AMD EPYC)."]}